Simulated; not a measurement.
{"material": "Fd-3m LuRh₂(110) on P3₁21 Te(10-10)", "family": "metals on semiconductors and insulators", "design": {"substrate": "Te", "film": "LuRh2", "fit": 1}, "method": "One abrupt interface between two stoichiometric slabs in vacuum, at 0 K, with the film strained to the substrate. Indices are on the axes of each space group's standard setting. Each crystal was relaxed beforehand in r²SCAN+rVV10 in VASP. The learned potential PET-MAD ranked its faces and endings, and with D3 chose the arrangement, and but for magnetic metals and some other magnets set the film's thinning and inner displacements and each slab's far face, which DFT holds as they are. r²SCAN+rVV10 in our DFT code (PAW, 480 eV, dipole correction) relaxed up to 6 Å on each side of the interface, and the same atoms of each slab alone, for up to three pairs of endings. The values are those of the pair with the highest work of separation less the cost of its two cuts, which is the potential's less what the bare slabs gain in DFT. Band edges are those of the unstrained bulk crystals in HSE06, plus any spin–orbit shift from r²SCAN in VASP, lined up by the atoms' potentials in each slab's middle, and followed to the interface along any field there.", "check_against_measurements": {"summary": "The barriers were compared with published measurements on 249 pairs, whatever face was measured and with a pair's two barriers related by its measured gap, and were 0.45 eV off for electrons and 0.53 for holes (root mean square), with the largest misses on wide gaps. Their differences between two substrates under one metal beat predicting none, though for electrons only narrowly without the gaps of over 5 eV, but those between two metals on one substrate didn't: they were 0.44 eV off against 0.38, though 70% of those measured at 0.2 eV or more had the right sign. The works were compared with those of 62 pairs, mostly from liquid drops on ceramics or glass and then raised by 28% (the median by which the solid metals' calculated surface energies exceed their liquids' measured surface tensions), and were 0.76 J/m² too high on average, most of all on nitrides, SiC and diamond, and their differences were worse than predicting none (1.04 against 0.54 J/m²). The dipole is unchecked. Where two metals' barriers were calculated to differ by 0.65 eV or more, the measured difference was typically a third of that, so a ranking of metals is the calculation's, and may not hold in real contacts. The 25 electron barriers that were calculated at 0.6 eV or less, with 1.5 eV or more for holes, were 0.5 eV too low on average. About a fifth of the library was added after this comparison: most of its magnets, ordered alloys and semimetals, every crystal of over 24 atoms, and those with Pr, Nd or a noble gas. Eleven electron barriers with those metals, seven of them Cr's, were then 0.77 eV off, or 0.43 without Cr on BN, which was 2.2 eV too low. Three more were stopped unfinished.", "properties": {"electron barrier": {"bar": "missed, with an error in a change of substrate of 0.63 eV, against a bar of 0.40 and 1.31 for predicting no change", "least_change_taken_as_resolved": "0.65 eV"}, "hole barrier": {"bar": "missed, with an error in a change of substrate of 0.80 eV, against a bar of 0.40 and 1.71 for predicting no change", "least_change_taken_as_resolved": "0.8 eV"}}, "failed": {"a barrier's change between two metals on one substrate": "an error of 0.44 eV, against a bar of 0.40 and 0.38 for predicting no change", "work of separation": "an error in a change of 1.04 J/m², against a bar of 0.45 and 0.54 for predicting no change"}}, "known_limit": "Against measurements of liquid metals on crystals with a gap, this method's works of separation did worse than predicting no change. They are those of ideal, clean faces, and can be many times the measured ones, above all on diamond, SiC and nitrides. Where our DFT code holds a lanthanide's 4f shell in the core, it uses pslibrary's PAW files with an added f projector. That projector was set by agreement with VASP, so a repeat in VASP isn't wholly independent.", "warnings": ["The 4f electrons of Lu are held in the core, as for a trivalent atom, by pslibrary's PAW files with an added f projector that was set by agreement with VASP.", "Nothing tests how far the two crystals would react in time, or whether this interface could be grown. Other faces, endings or oxygen contents can give very different values."], "caution": "Some of these results are doubtful; see the notes after them.", "substrate": {"formula": "Te", "space_group": "P3_121", "lattice_lengths_A": [4.467, 4.467, 5.95], "face": "(10-10)", "cells_in_the_ending": 1, "outer_planes_before_relaxing": "Te, Te at 1.0 Å, Te at 2.1 Å", "hse06_gap_eV": 0.41, "r2scan_rvv10_gap_without_spin_orbit_coupling_eV": 0.34, "spin_orbit_coupling_included": true, "bare_ionisation_energy_eV": 4.7, "bare_electron_affinity_eV": 4.29}, "film": {"formula": "LuRh2", "space_group": "Fd-3m", "lattice_lengths_A": [7.389, 7.389, 7.389], "face": "(110)", "cells_in_the_ending": 1, "outer_planes_before_relaxing": "Rh₂, Lu₂Rh₂ at 1.3 Å, Rh₂ at 2.6 Å", "on_the_relaxed_bare_face": "each element's outermost atom lies at a depth of 0.0 Å for Rh and 1.0 Å for Lu", "note": "The lattice lengths are the unstrained crystal's, and the bare levels the strained film's.", "bare_work_function_eV": 4.3}, "fit": "2 cells of LuRh₂(110) on 3 of Te(10-10), with [001] along [1-21-3], in 79.7 Å² and 114 atoms; the film is strained by +4.7% and −1.4% in the plane and −0.9% along its normal", "values": {"electron_barrier_eV": 0.31, "hole_barrier_eV": 0.1, "work_of_separation_J_per_m2": 2.52, "shortest_distance_across_A": 2.58, "interface_dipole_eV": -0.3}, "standard_errors": {}, "definitions": {"electron_barrier_eV": "The substrate's conduction edge less the Fermi level.", "hole_barrier_eV": "The Fermi level less the substrate's valence edge.", "work_of_separation_J_per_m2": "The energy to part the interface into two relaxed slabs, with the film still strained.", "shortest_distance_across_A": "The shortest distance between an atom of the substrate and one of the film.", "interface_dipole_eV": "How far joining raises the film's levels against the substrate's, from where a common vacuum level puts them."}, "search": ["the learned potential PET-MAD, with D3's dispersion, relaxed 32 placings of 3 pairs of endings, and has a work of separation of 2.79 J/m² for this one", "Te ends, before relaxing and in one cell of its face, in Te, Te at 1.0 Å, Te at 2.1 Å", "LuRh₂ ends, before relaxing and in one cell of its face, in Rh₂, Lu₂Rh₂ at 1.3 Å, Rh₂ at 2.6 Å"], "other_endings": ["in the same DFT with LuRh₂ ending in Rh, Lu₂Rh₂ at 1.3 Å, Rh₂ at 2.6 Å (the cut goes through a plane of Rh₂, and leaves it partly filled, with Rh), which ranks 0.09 J/m² behind: electron barrier 0.42 eV, hole barrier −0.01 eV, dipole −0.58 eV and work of separation 2.40 J/m², with a bare work function of 4.13 eV for LuRh₂ and Rh–Te nearest across (its joined cell's furthest atom, of Te, moved 2.43 Å; less sure, for charge in r²SCAN's own bands, a negative barrier and a rearranged joined cell)", "in the same DFT with LuRh₂ ending in Lu₂Rh₂, Rh₂ at 1.3 Å, Lu₂Rh₂ at 2.6 Å, which ranks 0.23 J/m² behind: electron barrier 0.28 eV, hole barrier 0.13 eV, dipole −0.81 eV and work of separation 2.30 J/m², with a bare work function of 3.77 eV for LuRh₂ and Rh–Te nearest across (its joined cell's furthest atom, of Te, moved 3.23 Å; less sure, for a rearranged joined cell and the start of a reaction or of mixing)"], "bonding": "shortest distance across 2.58 Å (Rh–Te, the film's atom first); contacts within 1.17 times their covalent radii and 0.7 Å of both atoms' shortest: Rh–Te 22.6 per nm² at 2.58–2.82 Å, Lu–Te 7.5 per nm² at 2.88–3.16 Å", "structure": {"cell_A": [[4.467, 5.95, 0.0], [-8.933, 5.95, 0.0], [0.0, 0.0, 48.0]], "symbols": "Te Te Te Te Te Te Te Te Te Te Te Te Te Te Te Te Te Te Te Te Te Te Te Te Te Te Te Te Te Te Te Te Te Te Te Te Te Te Te Te Te Te Te Te Te Te Te Te Te Te Te Te Te Te Lu Lu Rh Rh Rh Rh Lu Lu Rh Rh Rh Rh Lu Lu Rh Rh Rh Rh Lu Lu Rh Rh Rh Rh Lu Lu Rh Rh Rh Rh Lu Lu Rh Rh Rh Rh Lu Lu Rh Rh Rh Rh Lu Lu Rh Rh Rh Rh Lu Lu Rh Rh Rh Rh Lu Lu Rh Rh Rh Rh", "substrate_atoms": 54, "positions_from_the_learned_potential_A": [[-1.72, 5.84, 6.9], [-3.4, 7.85, 7.81], [-1.65, 9.83, 8.92], [-3.89, 5.94, 10.82], [-1.18, 7.93, 11.83], [-3.87, 9.92, 12.86], [-1.64, 5.95, 14.67], [-3.42, 7.93, 15.7], [-1.64, 9.92, 16.73], [-3.87, 5.95, 18.54], [-1.18, 7.93, 19.57], [-3.87, 9.92, 20.59], [-1.64, 5.95, 22.41], [-3.42, 7.93, 23.44], [-5.74, 4.5, 24.72], [-4.19, 6.71, 25.81], [-1.55, 7.05, 28.75], [-4.63, 9.2, 28.73], [-6.18, 5.84, 6.9], [1.07, 1.9, 7.81], [2.82, 3.88, 8.92], [-8.36, 5.94, 10.82], [-5.65, 7.93, 11.83], [0.59, 3.97, 12.86], [-6.11, 5.95, 14.67], [1.05, 1.98, 15.7], [2.83, 3.97, 16.73], [-8.34, 5.95, 18.54], [-5.65, 7.93, 19.57], [0.59, 3.97, 20.59], [-6.11, 5.95, 22.41], [1.05, 1.98, 23.44], [2.85, 3.94, 24.39], [3.71, 5.95, 27.39], [-7.49, 7.55, 27.31], [0.79, 4.57, 28.53], [2.75, 5.84, 6.9], [1.07, 7.85, 7.81], [-1.65, 3.88, 8.92], [0.57, 5.94, 10.82], [-1.18, 1.98, 11.83], [-3.87, 3.97, 12.86], [2.83, 5.95, 14.67], [1.05, 7.93, 15.7], [-1.64, 3.97, 16.73], [0.59, 5.95, 18.54], [-1.18, 1.98, 19.57], [-3.87, 3.97, 20.59], [2.83, 5.95, 22.41], [1.05, 7.93, 23.44], [-1.25, 4.49, 24.73], [0.21, 6.76, 25.81], [-2.43, 2.85, 28.19], [-5.23, 5.14, 28.5], [-0.55, 2.74, 41.09], [0.51, 8.45, 41.09], [-2.25, 7.08, 41.1], [-0.02, 5.59, 40.98], [-2.36, 4.8, 40.12], [2.32, 6.4, 40.12], [-0.64, 7.05, 38.62], [0.61, 4.14, 38.62], [-2.25, 2.62, 38.7], [-4.48, 4.11, 38.66], [2.19, 6.32, 37.48], [-2.22, 4.87, 37.48], [-0.61, 2.62, 36.13], [-3.89, 2.62, 36.13], [-2.25, 7.09, 36.13], [-0.02, 5.6, 36.13], [-2.2, 4.78, 34.87], [2.21, 6.34, 34.86], [-0.56, 7.08, 33.57], [0.56, 4.11, 33.44], [-2.35, 2.54, 33.45], [-4.45, 4.14, 33.63], [2.19, 6.22, 32.19], [-2.13, 4.77, 32.29], [-0.53, 2.75, 30.74], [0.47, 8.47, 30.85], [-2.27, 7.1, 31.27], [-0.07, 5.62, 30.76], [-2.76, 4.92, 29.73], [2.39, 6.54, 29.58], [-5.01, 5.71, 41.09], [-3.96, 11.43, 41.09], [2.22, 4.11, 41.1], [-4.48, 8.57, 40.98], [-6.83, 7.77, 40.12], [-2.15, 9.37, 40.12], [-5.11, 10.03, 38.62], [-3.85, 7.11, 38.62], [-6.71, 5.6, 38.7], [-0.02, 1.13, 38.66], [-2.28, 9.3, 37.48], [-6.69, 7.84, 37.48], [-5.08, 5.6, 36.13], [-8.36, 5.6, 36.13], [2.21, 4.11, 36.13], [-4.49, 8.57, 36.13], [-6.77, 7.86, 34.86], [-2.2, 9.37, 34.92], [-5.12, 10.09, 33.54], [-3.81, 7.15, 33.76], [-6.79, 5.65, 33.6], [-0.09, 1.13, 33.48], [-2.21, 9.38, 32.36], [-6.87, 7.9, 32.23], [-4.99, 5.67, 31.33], [-3.97, 11.53, 30.84], [2.29, 4.03, 30.58], [-4.47, 8.55, 31.29], [-6.43, 7.39, 29.66], [-2.26, 9.37, 29.75]], "relaxed_positions_A": [[-1.72, 5.84, 6.9], [-3.4, 7.85, 7.81], [-1.65, 9.83, 8.92], [-3.89, 5.94, 10.82], [-1.18, 7.93, 11.83], [-3.87, 9.92, 12.86], [-1.64, 5.95, 14.67], [-3.42, 7.93, 15.7], [-1.64, 9.92, 16.73], [-3.87, 5.95, 18.54], [-1.18, 7.93, 19.57], [-3.87, 9.92, 20.59], [-1.64, 5.95, 22.41], [-3.42, 7.93, 23.44], [-5.85, 4.38, 24.63], [-4.13, 6.63, 25.73], [-1.49, 7.07, 28.78], [-4.66, 9.25, 28.76], [-6.18, 5.84, 6.9], [1.07, 1.9, 7.81], [2.82, 3.88, 8.92], [-8.36, 5.94, 10.82], [-5.65, 7.93, 11.83], [0.59, 3.97, 12.86], [-6.11, 5.95, 14.67], [1.05, 1.98, 15.7], [2.83, 3.97, 16.73], [-8.34, 5.95, 18.54], [-5.65, 7.93, 19.57], [0.59, 3.97, 20.59], [-6.11, 5.95, 22.41], [1.05, 1.98, 23.44], [2.87, 3.95, 24.34], [3.65, 6.05, 27.36], [-7.39, 7.38, 27.27], [0.8, 4.48, 28.54], [2.75, 5.84, 6.9], [1.07, 7.85, 7.81], [-1.65, 3.88, 8.92], [0.57, 5.94, 10.82], [-1.18, 1.98, 11.83], [-3.87, 3.97, 12.86], [2.83, 5.95, 14.67], [1.05, 7.93, 15.7], [-1.64, 3.97, 16.73], [0.59, 5.95, 18.54], [-1.18, 1.98, 19.57], [-3.87, 3.97, 20.59], [2.83, 5.95, 22.41], [1.05, 7.93, 23.44], [-1.33, 4.36, 24.6], [0.3, 6.65, 25.71], [-2.42, 2.86, 28.2], [-5.18, 5.15, 28.52], [-0.54, 2.75, 41.09], [0.51, 8.47, 41.09], [-2.25, 7.1, 41.1], [-0.01, 5.61, 40.98], [-2.35, 4.81, 40.12], [2.33, 6.41, 40.12], [-0.64, 7.07, 38.62], [0.62, 4.16, 38.62], [-2.24, 2.64, 38.7], [-4.48, 4.12, 38.66], [2.19, 6.34, 37.48], [-2.22, 4.89, 37.48], [-0.61, 2.64, 36.13], [-3.89, 2.64, 36.13], [-2.25, 7.1, 36.13], [-0.01, 5.61, 36.13], [-2.19, 4.82, 34.9], [2.2, 6.34, 34.87], [-0.56, 7.09, 33.53], [0.57, 4.11, 33.43], [-2.35, 2.56, 33.49], [-4.44, 4.17, 33.64], [2.2, 6.27, 32.24], [-2.13, 4.83, 32.38], [-0.58, 2.78, 30.76], [0.47, 8.49, 30.81], [-2.26, 7.13, 31.27], [-0.06, 5.62, 30.74], [-2.72, 4.92, 29.79], [2.37, 6.56, 29.6], [-5.01, 5.73, 41.09], [-3.95, 11.45, 41.09], [2.22, 4.12, 41.1], [-4.48, 8.58, 40.98], [-6.82, 7.79, 40.12], [-2.14, 9.39, 40.12], [-5.1, 10.04, 38.62], [-3.85, 7.13, 38.62], [-6.71, 5.61, 38.7], [-0.01, 1.15, 38.66], [-2.27, 9.32, 37.48], [-6.68, 7.86, 37.48], [-5.07, 5.62, 36.13], [-8.35, 5.61, 36.13], [2.22, 4.13, 36.13], [-4.48, 8.59, 36.13], [-6.78, 7.88, 34.88], [-2.2, 9.38, 34.93], [-5.12, 10.12, 33.5], [-3.81, 7.18, 33.76], [-6.75, 5.67, 33.6], [-0.09, 1.14, 33.52], [-2.2, 9.4, 32.4], [-6.83, 7.91, 32.3], [-4.96, 5.72, 31.33], [-4.01, 11.57, 30.77], [2.29, 4.04, 30.6], [-4.45, 8.58, 31.3], [-6.43, 7.39, 29.68], [-2.25, 9.4, 29.76]], "largest_force_eV_per_A": 0.033}, "notes_on_the_results": {"warnings": ["The joined cell has rearranged, moving an atom of Te in Te by 1.8 Å, and another search could end elsewhere."]}, "run_times": ["structure search with the learned potential PET-MAD and D3 (114 atoms): 246 s on 16 vCPUs (Intel Xeon).", "r²SCAN+rVV10 potentials and edges of a bulk crystal in our DFT code (3 atoms): 4 s on 16 vCPUs (AMD EPYC).", "HSE06 band edges of a bulk crystal in our DFT code (3 atoms): 7 s on 16 vCPUs (AMD EPYC).", "r²SCAN+rVV10 relaxation of a slab in our DFT code, 6 runs (60 to 114 atoms): 206 to 4,434 s each on 16 vCPUs (Intel Xeon).", "r²SCAN+rVV10 single point of a slab in our DFT code, 3 runs (114 atoms): 532 to 1,076 s each on 60 vCPUs (AMD EPYC, Intel Xeon).", "r²SCAN+rVV10 relaxation of a slab in our DFT code (54 atoms): 110 s on 16 vCPUs (Intel Xeon).", "r²SCAN+rVV10 single point of a slab in our DFT code (54 atoms): 95 s on 16 vCPUs (Intel Xeon).", "r²SCAN+rVV10 single point of a slab in our DFT code, 3 runs (60 atoms): 242 to 508 s each on 16 vCPUs (Intel Xeon)."]}